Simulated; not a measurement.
{"formula": "Ac2VN3", "space_group": "C2/c", "property": "magnetic ground state among collinear orders", "method": {"name": "r²SCAN", "program": "dft", "known_error": "On metals of V to Ni other than oxides and halides in our tests, it told rightly whether a magnet has a net moment or is an antiferromagnet in 82 of 96, made strong magnets' net moments 14% too large on average, and gave moments to 13 of 22 that have no magnetic order."}, "notes": ["The moments are spins alone, and a site's is that within a sphere whose radius is about 0.4 of its atom's shortest bond.", "A label such as N2 counts that element's sites, in the structure's order.", "The values with spin–orbit coupling rest on a further run, with no atom moved and the spins started along c. All the others leave it out.", "The polarisation is averaged over about 0.1 eV.", "Moments that are too large can reverse the polarisation's sign, as they do in iron.", "In our tests r²SCAN made most magnetic metals' net moments too large, a few by over half. A weak moment can be several times too large, and even a large one may not be real."], "caution": "Some of these results are doubtful; see the notes after them.", "values": {"magnetic_order": "ferromagnetic", "kind_of_order_is_decided_in_this_method": false, "net_moment_μB_per_formula_unit": 0.72, "magnetisation_T": 0.084, "site_moments_μB": {"V": 0.41, "N2": -0.05}, "spin_polarisation_at_fermi_level_percent": 10, "with_spin_orbit": {"sizes_of_spin_moments_μB": {"V": 0.42}, "net_spin_moment_μB_per_formula_unit": 0.75}, "without_it_on_the_same_k_points": {"sizes_of_spin_moments_μB": {"V": 0.42}, "net_spin_moment_μB_per_formula_unit": 0.76}, "list_of_orders": [{"order": "parallel spins", "energy_meV_per_magnetic_atom": 0}, {"order": "spins opposed in none of the V–V pairs at 3.06 Å, none at 3.78 Å, none at 5.12 Å and all at 6.03 Å", "energy_meV_per_magnetic_atom": 1.7}, {"order": "spins opposed in none of the V–V pairs at 3.06 Å, none at 3.78 Å, all at 5.12 Å and all at 6.03 Å", "energy_meV_per_magnetic_atom": 3.0}, {"order": "spins opposed in none of the V–V pairs at 3.06 Å, none at 3.78 Å, all at 5.12 Å and none at 6.03 Å", "energy_meV_per_magnetic_atom": 10.1}, {"order": "spins opposed in none of the V–V pairs at 3.06 Å, all at 3.78 Å, none at 5.12 Å and half at 6.03 Å (0.3 μB on V)", "energy_meV_per_magnetic_atom": 13.9}]}, "structure": {"cell": {"a": 5.624, "b": 11.4, "c": 12.546, "beta": 93.23}, "sites": [["Ac", "8f", 0.2261, 0.198, 0.3503], ["Ac", "8f", 0.236, 0.1092, 0.9285], ["V", "8f", 0.2203, 0.4965, 0.3271], ["N", "4e", 0, 0.3861, 0.25], ["N", "4e", 0, 0.994, 0.25], ["N", "8f", 0.1983, 0.341, 0.8632], ["N", "8f", 0.2369, 0.0885, 0.5477]], "relaxed_in": "r²SCAN", "starting_structure": "a guess, made by putting other elements into another crystal's structure, and relaxing or resizing it with learned potentials"}, "ground_state": {"method": "r²SCAN", "program": "dft", "energy_above_hull_meV_per_atom": 0}, "notes_on_the_results": {"notes": ["By their coarse meshes of k-points, the list's energies can be several meV off.", "The magnetic order is undecided, since the lowest states are too close to rank with confidence. One of them has opposed spins and no net moment, and the values are for another. The pairs that N bridges at over 140° are V–N–V at 3.78 Å (178°).", "No state is clearly lower than this one, of those found from 14 collinear starts. The list's distances and energies, per V, are from rougher runs with fewer k-points, on the structure relaxed from parallel spins. With the two compared states relaxed and with the full k-points, the best other state lies 0.8 meV per V lower. That is so slight that parallel spins are shown by convention. The list leaves out further states, from +15.2 up."]}}